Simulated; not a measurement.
{"material": "Pm-3m RuAl(110) on Pmmn CrSBr(001)", "family": "metals on semiconductors and insulators", "design": {"substrate": "CrSBr", "film": "RuAl", "fit": 1}, "method": "One abrupt interface between two stoichiometric slabs in vacuum, at 0 K, with the film strained to the substrate. Indices are on the axes of each space group's standard setting. Each crystal was relaxed beforehand in r²SCAN+rVV10 in VASP. The learned potential PET-MAD ranked its faces and endings, and with D3 chose the arrangement, and but for magnetic metals and some other magnets set the film's thinning and inner displacements and each slab's far face, which DFT holds as they are. r²SCAN+rVV10 in our DFT code (PAW, 480 eV, dipole correction) relaxed up to 6 Å on each side of the interface, and the same atoms of each slab alone, for up to three pairs of endings. The values are those of the pair with the highest work of separation less the cost of its two cuts, which is the potential's less what the bare slabs gain in DFT. Band edges are those of the unstrained bulk crystals in HSE06, plus any spin–orbit shift from r²SCAN in VASP, lined up by the atoms' potentials in each slab's middle, and followed to the interface along any field there.", "check_against_measurements": {"summary": "The barriers were compared with published measurements on 249 pairs, whatever face was measured and with a pair's two barriers related by its measured gap, and were 0.45 eV off for electrons and 0.53 for holes (root mean square), with the largest misses on wide gaps. Their differences between two substrates under one metal beat predicting none, though for electrons only narrowly without the gaps of over 5 eV, but those between two metals on one substrate didn't: they were 0.44 eV off against 0.38, though 70% of those measured at 0.2 eV or more had the right sign. The works were compared with those of 62 pairs, mostly from liquid drops on ceramics or glass and then raised by 28% (the median by which the solid metals' calculated surface energies exceed their liquids' measured surface tensions), and were 0.76 J/m² too high on average, most of all on nitrides, SiC and diamond, and their differences were worse than predicting none (1.04 against 0.54 J/m²). The dipole is unchecked. Where two metals' barriers were calculated to differ by 0.65 eV or more, the measured difference was typically a third of that, so a ranking of metals is the calculation's, and may not hold in real contacts. The 25 electron barriers that were calculated at 0.6 eV or less, with 1.5 eV or more for holes, were 0.5 eV too low on average. About a fifth of the library was added after this comparison: most of its magnets, ordered alloys and semimetals, every crystal of over 24 atoms, and those with Pr, Nd or a noble gas. Eleven electron barriers with those metals, seven of them Cr's, were then 0.77 eV off, or 0.43 without Cr on BN, which was 2.2 eV too low. Three more were stopped unfinished.", "properties": {"electron barrier": {"bar": "missed, with an error in a change of substrate of 0.63 eV, against a bar of 0.40 and 1.31 for predicting no change", "least_change_taken_as_resolved": "0.65 eV"}, "hole barrier": {"bar": "missed, with an error in a change of substrate of 0.80 eV, against a bar of 0.40 and 1.71 for predicting no change", "least_change_taken_as_resolved": "0.8 eV"}}, "failed": {"a barrier's change between two metals on one substrate": "an error of 0.44 eV, against a bar of 0.40 and 0.38 for predicting no change", "work of separation": "an error in a change of 1.04 J/m², against a bar of 0.45 and 0.54 for predicting no change"}}, "known_limit": "Against measurements of liquid metals on crystals with a gap, this method's works of separation did worse than predicting no change. They are those of ideal, clean faces, and can be many times the measured ones, above all on diamond, SiC and nitrides.", "warnings": ["HSE06 can miss a magnet's gap by over 1 eV. It makes those of iron(III)'s and chromium(III)'s oxides too wide, and those of manganese(II)'s compounds too narrow.", "Nothing tests how far the two crystals would react in time, or whether this interface could be grown. Other faces, endings or oxygen contents can give very different values."], "substrate": {"formula": "CrSBr", "space_group": "Pmmn", "lattice_lengths_A": [3.525, 4.746, 7.974], "face": "(001)", "cells_in_the_ending": 1, "outer_planes_before_relaxing": "Br, Cr at 1.8 Å, S at 2.2 Å", "on_the_relaxed_bare_face": "each element's outermost atom lies at a depth of 0.0 Å for Br, 1.8 Å for Cr and 2.2 Å for S", "hse06_gap_eV": 1.73, "r2scan_rvv10_gap_without_spin_orbit_coupling_eV": 0.89, "spin_orbit_coupling_included": true, "bare_ionisation_energy_eV": 6.88, "bare_electron_affinity_eV": 5.15}, "film": {"formula": "RuAl", "space_group": "Pm-3m", "lattice_lengths_A": [2.979, 2.979, 2.979], "face": "(110)", "cells_in_the_ending": 1, "outer_planes_before_relaxing": "RuAl, RuAl at 2.1 Å", "on_the_relaxed_bare_face": "each element's outermost atom lies at a depth of 0.0 Å for Ru and 0.0 Å for Al", "note": "The lattice lengths are the unstrained crystal's, and the bare levels the strained film's.", "bare_work_function_eV": 4.82}, "fit": "4 cells of RuAl(110) on 3 of CrSBr(001), with [001] along [110], in 50.2 Å² and 102 atoms; the film is strained by +2.5% and −2.4% in the plane and +0.2% along its normal", "values": {"electron_barrier_eV": 0.36, "hole_barrier_eV": 1.37, "work_of_separation_J_per_m2": 0.52, "shortest_distance_across_A": 2.66, "interface_dipole_eV": -0.69}, "standard_errors": {}, "definitions": {"electron_barrier_eV": "The substrate's conduction edge less the Fermi level.", "hole_barrier_eV": "The Fermi level less the substrate's valence edge.", "work_of_separation_J_per_m2": "The energy to part the interface into two relaxed slabs, with the film still strained.", "shortest_distance_across_A": "The shortest distance between an atom of the substrate and one of the film.", "interface_dipole_eV": "How far joining raises the film's levels against the substrate's, from where a common vacuum level puts them."}, "search": ["the learned potential PET-MAD, with D3's dispersion, relaxed 32 placings, and has a work of separation of 0.36 J/m² for this one", "CrSBr ends, before relaxing and in one cell of its face, in Br, Cr at 1.8 Å, S at 2.2 Å", "RuAl ends, before relaxing and in one cell of its face, in RuAl, RuAl at 2.1 Å", "the potential has no spin, and was given Al in place of Cr", "in the search, magnetic CrSBr kept its bulk's structure throughout"], "other_endings": [], "bonding": "shortest distance across 2.66 Å (Ru–Br, the film's atom first); contacts within 1.17 times their covalent radii and 0.7 Å of both atoms' shortest: Ru–Br 2.0 per nm² at 2.66 Å", "magnetism": ["bulk CrSBr is ferromagnetic, with 3.1 µB on Cr and 3.0 µB for each formula unit, which came lowest from 7 collinear starts in VASP's r²SCAN before it was relaxed, though another nearly ties with it; longer and non-collinear orders weren't tried, and the real crystal's may differ", "in our DFT code's spheres, which differ from VASP's, its magnetic atoms nearest the interface have 2.9 µB on Cr, against 2.8 µB on Cr at the bare face; inside the slab they have 2.8 µB on Cr", "CrSBr's spin–orbit shifts are for one arbitrary direction of its spins", "with spins started as in the bulk, the joined cell has 56.1 µB, and its parts 54.0"], "moments_of_the_structures_atoms_bohr_magnetons": [-0.0, 2.78, -0.11, -0.11, 2.78, -0.0, -0.0, 2.78, -0.11, -0.11, 2.78, -0.0, -0.01, 2.83, -0.12, -0.1, 2.89, -0.01, -0.0, 2.78, -0.11, -0.11, 2.78, -0.0, -0.0, 2.78, -0.11, -0.11, 2.78, -0.0, -0.0, 2.83, -0.12, -0.11, 2.91, -0.01, -0.0, 2.78, -0.11, -0.11, 2.78, -0.0, -0.0, 2.78, -0.11, -0.11, 2.78, -0.0, -0.01, 2.83, -0.12, -0.1, 2.92, -0.0, 0.33, -0.01, 0.08, -0.01, -0.0, -0.0, -0.01, 0.0, 0.01, 0.0, -0.28, 0.0, 0.33, -0.01, 0.1, -0.01, -0.0, -0.0, 0.03, 0.0, 0.01, -0.0, 0.14, 0.0, 0.33, -0.01, 0.09, -0.01, 0.0, -0.0, -0.01, 0.0, 0.0, 0.0, -0.25, 0.0, 0.33, -0.01, 0.1, -0.01, 0.0, -0.0, 0.03, 0.0, 0.0, -0.0, 0.12, 0.0], "structure": {"cell_A": [[3.525, 4.746, 0.0], [-7.051, 4.746, 0.0], [0.0, 0.0, 48.0]], "symbols": "Br Cr S S Cr Br Br Cr S S Cr Br Br Cr S S Cr Br Br Cr S S Cr Br Br Cr S S Cr Br Br Cr S S Cr Br Br Cr S S Cr Br Br Cr S S Cr Br Br Cr S S Cr Br Ru Al Ru Al Ru Al Ru Al Ru Al Ru Al Ru Al Ru Al Ru Al Ru Al Ru Al Ru Al Ru Al Ru Al Ru Al Ru Al Ru Al Ru Al Ru Al Ru Al Ru Al Ru Al Ru Al Ru Al", "substrate_atoms": 54, "positions_from_the_learned_potential_A": [[-3.53, 7.12, 6.56], [-1.76, 7.12, 8.34], [-1.76, 4.75, 8.74], [-3.53, 7.12, 9.95], [-3.53, 4.75, 10.36], [-1.76, 4.75, 12.13], [-3.53, 7.12, 14.54], [-1.76, 7.12, 16.31], [-1.76, 4.75, 16.72], [-3.53, 7.12, 17.93], [-3.53, 4.75, 18.33], [-1.76, 4.75, 20.11], [-3.53, 7.12, 22.51], [-1.76, 7.12, 24.29], [-1.76, 4.75, 24.69], [-3.53, 7.12, 25.9], [-3.53, 4.75, 26.3], [-1.76, 4.75, 28.08], [0.0, 2.37, 6.56], [1.76, 2.37, 8.34], [-5.29, 4.75, 8.74], [0.0, 2.37, 9.95], [0.0, 0.0, 10.36], [-5.29, 4.75, 12.13], [0.0, 2.37, 14.54], [1.76, 2.37, 16.31], [-5.29, 4.75, 16.72], [0.0, 2.37, 17.93], [0.0, 0.0, 18.33], [-5.29, 4.75, 20.11], [0.0, 2.37, 22.51], [1.76, 2.37, 24.29], [-5.29, 4.75, 24.69], [0.0, 2.37, 25.9], [0.0, 0.0, 26.3], [-5.29, 4.75, 28.08], [-3.53, 2.37, 6.56], [-1.76, 2.37, 8.34], [1.76, 4.75, 8.74], [-3.53, 2.37, 9.95], [0.0, 4.75, 10.36], [1.76, 4.75, 12.13], [-3.53, 2.37, 14.54], [-1.76, 2.37, 16.31], [1.76, 4.75, 16.72], [-3.53, 2.37, 17.93], [0.0, 4.75, 18.33], [1.76, 4.75, 20.11], [-3.53, 2.37, 22.51], [-1.76, 2.37, 24.29], [1.76, 4.75, 24.69], [-3.53, 2.37, 25.9], [0.0, 4.75, 26.3], [1.76, 4.75, 28.08], [-1.67, 3.52, 41.44], [-2.55, 5.9, 41.42], [-3.43, 4.71, 39.34], [-0.79, 4.71, 39.36], [-1.67, 3.52, 37.26], [-2.55, 5.89, 37.25], [-3.43, 4.71, 35.15], [-0.79, 4.71, 35.17], [-1.66, 3.52, 33.08], [-2.55, 5.89, 33.05], [-3.42, 4.71, 30.97], [-0.76, 4.72, 31.06], [-5.19, 5.9, 41.44], [0.98, 3.52, 41.42], [0.09, 2.34, 39.34], [-4.31, 7.08, 39.36], [-5.19, 5.89, 37.26], [0.97, 3.52, 37.25], [0.09, 2.34, 35.14], [-4.32, 7.08, 35.17], [-5.2, 5.9, 33.07], [0.99, 3.54, 33.02], [0.09, 2.34, 30.98], [-4.3, 7.09, 31.03], [0.1, 5.9, 41.44], [-4.31, 3.52, 41.42], [-1.67, 7.08, 39.34], [-2.55, 2.34, 39.36], [0.09, 5.89, 37.26], [-4.31, 3.52, 37.25], [-1.67, 7.08, 35.14], [-2.55, 2.34, 35.18], [0.1, 5.9, 33.09], [-4.31, 3.53, 33.05], [-1.66, 7.08, 30.99], [-2.55, 2.33, 31.04], [-3.43, 8.27, 41.44], [-0.79, 1.15, 41.42], [1.86, 4.71, 39.34], [-6.08, 4.71, 39.36], [-3.43, 8.27, 37.26], [-0.79, 1.15, 37.25], [1.86, 4.71, 35.14], [-6.08, 4.71, 35.17], [-3.44, 8.27, 33.08], [-0.8, 1.14, 33.02], [1.85, 4.71, 30.84], [-6.1, 4.7, 31.05]], "relaxed_positions_A": [[-3.53, 7.12, 6.56], [-1.76, 7.12, 8.34], [-1.76, 4.75, 8.74], [-3.53, 7.12, 9.95], [-3.53, 4.75, 10.36], [-1.76, 4.75, 12.13], [-3.53, 7.12, 14.54], [-1.76, 7.12, 16.31], [-1.76, 4.75, 16.72], [-3.53, 7.12, 17.93], [-3.53, 4.75, 18.33], [-1.76, 4.75, 20.11], [-3.53, 7.12, 22.51], [-1.76, 7.12, 24.29], [-1.75, 4.75, 24.67], [-3.53, 7.12, 25.92], [-3.53, 4.75, 26.24], [-1.8, 4.78, 28.13], [0.0, 2.37, 6.56], [1.76, 2.37, 8.34], [-5.29, 4.75, 8.74], [0.0, 2.37, 9.95], [0.0, 0.0, 10.36], [-5.29, 4.75, 12.13], [0.0, 2.37, 14.54], [1.76, 2.37, 16.31], [-5.29, 4.75, 16.72], [0.0, 2.37, 17.93], [0.0, 0.0, 18.33], [-5.29, 4.75, 20.11], [0.0, 2.37, 22.51], [1.76, 2.38, 24.29], [-5.29, 4.75, 24.67], [-0.0, 2.37, 25.93], [0.01, 0.0, 26.27], [-5.27, 4.72, 28.11], [-3.53, 2.37, 6.56], [-1.76, 2.37, 8.34], [1.76, 4.75, 8.74], [-3.53, 2.37, 9.95], [0.0, 4.75, 10.36], [1.76, 4.75, 12.13], [-3.53, 2.37, 14.54], [-1.76, 2.37, 16.31], [1.76, 4.75, 16.72], [-3.53, 2.37, 17.93], [0.0, 4.75, 18.33], [1.76, 4.75, 20.11], [-3.53, 2.37, 22.51], [-1.76, 2.37, 24.29], [1.76, 4.75, 24.7], [-3.53, 2.38, 25.92], [-0.01, 4.75, 26.28], [1.77, 4.74, 28.17], [-1.66, 3.52, 41.44], [-2.55, 5.9, 41.42], [-3.43, 4.71, 39.34], [-0.79, 4.71, 39.36], [-1.67, 3.52, 37.26], [-2.55, 5.9, 37.25], [-3.43, 4.71, 35.15], [-0.79, 4.71, 35.16], [-1.66, 3.52, 33.06], [-2.55, 5.89, 33.05], [-3.42, 4.72, 30.93], [-0.76, 4.71, 31.03], [-5.19, 5.9, 41.44], [0.98, 3.53, 41.42], [0.1, 2.34, 39.34], [-4.31, 7.08, 39.36], [-5.19, 5.9, 37.26], [0.98, 3.52, 37.25], [0.1, 2.34, 35.14], [-4.31, 7.08, 35.16], [-5.2, 5.9, 33.06], [0.99, 3.53, 33.03], [0.09, 2.33, 30.98], [-4.31, 7.1, 31.01], [0.1, 5.9, 41.44], [-4.31, 3.53, 41.42], [-1.67, 7.08, 39.34], [-2.55, 2.34, 39.36], [0.1, 5.9, 37.26], [-4.31, 3.52, 37.25], [-1.67, 7.08, 35.15], [-2.55, 2.34, 35.16], [0.1, 5.9, 33.07], [-4.31, 3.53, 33.04], [-1.67, 7.08, 30.97], [-2.55, 2.33, 31.01], [-3.43, 8.27, 41.44], [-0.79, 1.15, 41.42], [1.86, 4.71, 39.34], [-6.08, 4.71, 39.36], [-3.43, 8.27, 37.26], [-0.79, 1.15, 37.25], [1.86, 4.71, 35.15], [-6.08, 4.71, 35.16], [-3.43, 8.27, 33.07], [-0.8, 1.14, 33.03], [1.85, 4.71, 30.83], [-6.09, 4.7, 31.02]], "largest_force_eV_per_A": 0.062}, "notes_on_the_results": {"warnings": ["Real CrSBr is an antiferromagnet, whose ferromagnetic layers alternate in direction."]}, "run_times": ["structure search with the learned potential PET-MAD and D3 (102 atoms): 117 s on 16 vCPUs (AMD EPYC).", "r²SCAN+rVV10 potentials and edges of a bulk crystal in our DFT code (6 atoms): 9 s on 16 vCPUs (AMD EPYC).", "HSE06 band edges of a bulk crystal in our DFT code (6 atoms): 20 s on 16 vCPUs (Intel Xeon).", "r²SCAN+rVV10 relaxation of a slab in our DFT code, 3 runs (48 to 102 atoms): 23 to 920 s each on 16 vCPUs (AMD EPYC, Intel Xeon).", "r²SCAN+rVV10 single point of a slab in our DFT code (102 atoms): 1,333 s on 60 vCPUs (Intel Xeon).", "r²SCAN+rVV10 single point of a slab in our DFT code, 2 runs (48 to 54 atoms): 58 to 142 s each on 16 vCPUs (AMD EPYC)."]}